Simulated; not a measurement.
{"formula": "TiPd5Au2", "space_group": "I4/mmm", "property": "Bader charges", "method": {"name": "r²SCAN, with Bader's analysis of the density", "program": "our DFT code", "known_error": "In our tests on over 100 crystals, our DFT code's and VASP's mean charges of an element differed by 0.01 e in the median, and by about 0.3 e at most, in perchlorates, where our DFT code's match a calculation with all the electrons."}, "notes": ["Sites are numbered by element in the order of the structure's list, and are given only where an element's atoms differ by 0.05 e or more.", "A Bader charge is not an oxidation state: in a salt it's usually smaller, and in an alloy it also counts how the atoms share the space.", "Our own script averages the atoms' charges, and gives any maximum of the density on a bond between two like atoms of a non-metal or metalloid to those atoms.", "Electrons between the atoms, as in an electride, count as an atom's unless the density has a maximum there.", "The values leave out spin–orbit coupling."], "structure": {"cell": {"a": 4.006, "c": 15.461}, "sites": [["Ti", "2a", 0, 0, 0], ["Pd", "2b", 0, 0, 0.5], ["Pd", "8g", 0, 0.5, 0.1179], ["Au", "4e", 0, 0, 0.2521]], "relaxed_in": "r²SCAN", "starting_structure": "a guess, made by putting other elements into another crystal's structure, and relaxing or resizing it with learned potentials"}, "values": {"mean_charges_e": {"Ti": 1.61, "Pd": -0.27, "Au": -0.13}, "charges_of_unlike_sites_e": {"Pd1": -0.37, "Pd2": -0.24}, "mean_basin_volumes_Å3": {"Ti": 9.5, "Pd": 15.9, "Au": 17.5}}, "ground_state": {"method": "r²SCAN", "program": "our DFT code", "energy_above_hull_meV_per_atom": 4, "magnetic_order": "none"}, "run_times": {"this_property": ["Our DFT code, r²SCAN single point with Bader charges (8 atoms, 800 k-points): 30 s on 4 vCPUs (AMD EPYC)."]}}